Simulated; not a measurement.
{"subject": "Segregation of H to the Σ3 (110) twist boundary of Mo (bcc)", "series": ["Guests at the Σ3 (110) twist boundary of Mo (bcc), in which the guest changes", "H at the grain boundaries of Mo (bcc), in which the boundary changes", "H at the Σ3 (110) twist boundary of bcc metals, in which the host changes"], "method": "Plane-wave PAW r²SCAN, at a cutoff of 510 eV, with no spin–orbit coupling, zero-point energy or entropy. The periodic cell has 156 sites and one guest for every 0.84 nm² of the boundary, 9.5 Å from its images. Its size is fixed, and its second boundary, whose atoms are held, is 15.6 Å away. The learned potential PET-MAD proposed forms at the boundary from 72 starts. r²SCAN relaxed 8 of those forms, mostly the likeliest to be lowest. The perfect crystal, in a cell of 128 sites, was searched likewise. The starts had the guest both on sites and in holes, and an atom that it replaces goes to the perfect crystal. The boundary has more symmetry than the whole cell, so some of the forms that were relaxed may be near copies. Only the lowest of any that match is listed. A guest beside a vacancy wasn't tried, and a large one may lie lower there. Relaxations ran to 0.015 eV/Å, looser than the program's default, on 4 k-points with a Gaussian smearing of 0.25 eV. Each energy is a single point on 23 k-points, at a smearing of 0.15 eV, with a search for lower electronic states, extrapolated to no smearing. In those the program solves a few k-points and interpolates to the rest, which isn't its default, and the search's trials take a coarser mesh. The other cells' meshes are about as dense. The other methods are such single points on r²SCAN's lowest structures, scaled to their own volume of Mo: PBEsol (480 eV, lengths × 0.9932) and RPBE (480 eV, lengths × 1.008). Neighbours are an element's atoms up to 1.25 times as far as its nearest. A segregation energy is a form's energy less that of the guest's lowest form in the perfect crystal, so a negative one means that the boundary binds it. Whether the guest would dissolve or precipitate isn't tested.", "known_errors": "In our tests on 14 cases in metals, twice the area moved the lowest segregation energy by 0.04 eV on average (6% of the mean size, and at most 0.20 eV), and the change in the work of separation by 0.05 eV on average (5% of the mean size, and at most 0.39 eV). Harder searches on other potentials found a form over 0.05 eV lower, in the bulk or at the boundary, in none of 40 random cases, and on the faces in 1 of 40.", "lab_check": "This sort missed its lab check, of segregation energies in metals. Differences between guests' enthalpies in one metal were off by 0.43 eV, or 139% of their measured size. The median of three of our higher-energy boundaries stood for a polycrystal. Ours is the lowest site's energy at 0 K, while a measurement is made hot, and averages over many sites.", "clean_boundary": {"method": "r²SCAN", "crystal": "bcc", "sigma": 3, "disorientation_deg": 60.0, "energy_J_m2": 0.673, "excess_volume_A": 0.07, "work_of_separation_J_m2": 5.39, "roomiest_hole_radius_A": 1.93, "roomiest_hole_radius_in_the_bulk_A": 1.76, "repeat_in_coincidence_cells": 1, "found_by": "A search of 2,604 trials on interatomic potentials, ranked by the learned PET-MAD, varied the grains' slide, the boundary's number of atoms and its repeat, at the crystal's composition. r²SCAN relaxed the lowest candidates, and this is the lowest of those that ended soundly, or the simplest that ties with it."}, "in_the_perfect_crystal": [{"form": "interstitial", "r²SCAN": {"nearest_site_of_the_clean_cell_A": 1.76, "guest_to_neighbours_A": {"Mo": [1.83, 1.83, 1.83, 1.83]}, "guest_Voronoi_volume_A3": 8.8, "largest_move_of_the_host_A": 0.07, "guest_Bader_charge_e": -0.56}}], "at_the_boundary": [{"form": "interstitial, on the plane", "r²SCAN": {"nearest_site_of_the_clean_cell_A": 1.88, "guest_to_neighbours_A": {"Mo": [1.95, 1.97, 1.99, 2.02, 2.04]}, "guest_Voronoi_volume_A3": 8.9, "largest_move_of_the_host_A": 0.08, "guest_Bader_charge_e": -0.49, "segregation_energy_eV": -0.56}}, {"form": "interstitial, 0.5 Å from the plane", "r²SCAN": {"nearest_site_of_the_clean_cell_A": 1.76, "guest_to_neighbours_A": {"Mo": [1.84, 1.85, 1.86, 1.87]}, "guest_Voronoi_volume_A3": 9.2, "largest_move_of_the_host_A": 0.08, "guest_Bader_charge_e": -0.55, "segregation_energy_eV": -0.31}}], "lowest_form": {"segregation_energy_eV": {"r²SCAN": -0.56, "PBEsol": -0.59, "RPBE": -0.52}, "agreement": "The methods agree on the sign. In r²SCAN, PBEsol and RPBE the boundary binds the guest. They span 0.07 eV, or 12% of the largest."}, "cohesion": {"method": "The cell is parted at the weakest cut that was found for the clean boundary (others may be as weak) by 13 Å of vacuum, with a dipole correction, and relaxed. The change in the work of separation is the guest's energy on the faces less that in its lowest form at the boundary (Rice and Wang's measure), so a positive one strengthens it and a negative one embrittles it. This is ideal brittle parting, with no plasticity, and it matters only as far as the guest gathers there. r²SCAN relaxed 2 of the potential's forms on the faces.", "lab_check": "This sort passed its lab check, of the sign of a guest's effect on cohesion in metals. Most of those measurements are loose, and the size of the change is unchecked.", "with_the_guest_in_its_lowest_form_on_or_just_under_either_face": {"form": "added, 1.1 Å beyond the outermost plane of a face", "r²SCAN": {"guest_to_neighbours_A": {"Mo": [1.93, 2.02, 2.02]}, "largest_move_of_the_host_A": 0.04, "guest_Bader_charge_e": -0.5, "change_in_work_function_eV": 0.01, "segregation_energy_eV": -1.39}, "change_in_work_of_separation_eV_per_guest": {"r²SCAN": -0.83, "PBEsol": -0.76, "RPBE": -0.79}, "at_this_coverage": {"r²SCAN": {"J_m2": -0.16, "percent_of_the_clean_work": -2.9}}, "agreement": "The methods agree on the sign. In r²SCAN, PBEsol and RPBE it lowers the work of separation of the boundary. They span 0.07 eV, or 8% of the largest."}, "with_the_guest_left_where_that_cut_finds_it": {"form": "added, 1.1 Å beyond the outermost plane of a face", "r²SCAN": {"guest_to_neighbours_A": {"Mo": [1.93, 2.02, 2.02]}, "largest_move_of_the_host_A": 0.04, "guest_Bader_charge_e": -0.5, "change_in_work_function_eV": 0.01, "segregation_energy_eV": -1.39}, "change_in_work_of_separation_eV_per_guest": {"r²SCAN": -0.83, "PBEsol": -0.76, "RPBE": -0.79}, "at_this_coverage": {"r²SCAN": {"J_m2": -0.16, "percent_of_the_clean_work": -2.9}}, "agreement": "The methods agree on the sign. In r²SCAN, PBEsol and RPBE it lowers the work of this parting, which isn't the easiest. They span 0.07 eV, or 8% of the largest."}}, "structure": {"about": "The lowest form at the boundary, relaxed in r²SCAN, in Å, from the guest outwards. The boundary is normal to z.", "cell": [[7.718, 5.457, 0.0], [-7.718, 5.457, 0.0], [-1.294, -1.03, 29.101]], "atoms": "H 0.00 0.00 0.00; Mo -0.88 -1.35 -1.11; Mo 0.47 -1.39 1.32; Mo 0.47 1.42 1.32; Mo -0.87 1.45 -1.10; Mo 1.73 -0.37 -1.02; Mo -2.13 -0.41 1.23; Mo 1.74 2.36 -1.01; Mo 3.01 0.50 1.29; Mo 0.44 0.54 -3.28; Mo -2.13 2.33 1.22; Mo -3.40 0.56 -1.08; Mo -0.84 0.49 3.49; Mo 1.73 -3.11 -1.01; Mo 1.74 -0.42 3.50; Mo -2.13 -0.37 -3.30; Mo 3.01 -2.24 1.29; Mo 0.44 -2.19 -3.28; Mo -2.13 -3.14 1.22; Mo -3.41 -2.18 -1.08; Mo -0.84 -2.24 3.49; Mo -0.85 -4.04 -1.08; Mo 0.45 -4.08 1.29; Mo 0.45 4.12 1.29; Mo -0.85 4.17 -1.08; Mo 4.31 0.55 -1.08; Mo 1.74 2.31 3.50; Mo -2.13 2.36 -3.29; Mo 3.01 3.23 1.29; Mo 3.01 -1.28 -3.27; Mo 0.44 3.27 -3.28; Mo 3.01 1.45 -3.28; Mo -0.84 3.22 3.49; Mo -4.70 0.50 1.29; Mo 4.31 -2.17 -1.08; Mo -2.14 -3.10 -3.30; Mo 1.74 -3.15 3.50; Mo -3.41 -1.33 3.48; Mo -3.41 1.40 3.49; Mo 4.31 -1.33 3.49; Mo 4.31 1.40 3.49; Mo -0.85 -1.28 -5.51; Mo 5.59 -0.41 1.22; Mo -0.84 1.45 -5.51; Mo 1.73 -0.37 -5.50; Mo -4.71 -1.28 -3.28; Mo 0.45 -1.33 5.71; Mo 0.44 1.40 5.71; Mo -4.71 1.45 -3.28; Mo 0.44 -4.92 -3.28; Mo -5.99 -0.38 -1.01; Mo -2.13 -0.42 5.70; Mo -0.84 -4.97 3.49; Mo 1.73 2.36 -5.50; Mo 3.02 0.49 5.71; Mo 5.59 -0.37 -3.29; Mo -3.42 0.54 -5.51; Mo -2.13 2.31 5.70; Mo 1.73 -3.10 -5.50; Mo 3.02 -2.24 5.71; Mo -3.42 -2.19 -5.50; Mo -2.13 -3.15 5.70; Mo -0.84 -4.01 -5.51; Mo -5.98 -0.42 3.50; Mo -0.84 4.18 -5.51; Mo 4.30 0.54 -5.51; Mo 0.45 -4.06 5.71; Mo 0.44 4.12 5.71; Mo 4.30 -2.19 -5.51; Mo -4.69 0.49 5.71; Mo -4.70 -2.24 5.71; Mo 0.45 0.54 -7.73; Mo 5.59 -0.42 5.71; Mo -0.85 0.48 7.94; Mo -2.13 -0.37 -7.73; Mo 0.45 -2.19 -7.73; Mo 1.73 -0.42 7.94; Mo -5.99 -0.37 -5.50; Mo -0.85 -2.25 7.94; Mo -2.13 2.36 -7.73; Mo 3.01 -1.28 -7.73; Mo 0.45 3.27 -7.73; Mo 3.01 1.45 -7.73; Mo 1.73 2.31 7.94; Mo -2.13 -3.10 -7.73; Mo -0.85 3.21 7.94; Mo 1.73 -3.15 7.94; Mo -3.41 -1.33 7.95; Mo -3.41 1.40 7.95; Mo 4.30 -1.33 7.95; Mo -4.71 -1.28 -7.73; Mo 4.30 1.40 7.95; Mo -4.71 1.45 -7.73; Mo 0.45 -4.92 -7.73; Mo -0.85 -4.97 7.94; Mo 5.59 -0.37 -7.73; Mo -5.99 -0.42 7.94; Mo -0.84 -1.28 -9.96; Mo -0.84 1.45 -9.96; Mo 1.73 -0.37 -9.97; Mo 0.44 -1.33 10.15; Mo 0.44 1.40 10.15; Mo 1.73 2.36 -9.97; Mo -2.13 -0.42 10.16; Mo -3.42 0.55 -9.96; Mo 1.73 -3.09 -9.97; Mo 3.02 0.48 10.16; Mo -2.13 2.31 10.16; Mo -3.42 -2.18 -9.96; Mo -0.84 -4.01 -9.96; Mo 3.02 -2.25 10.16; Mo -0.84 4.18 -9.96; Mo -2.13 -3.15 10.16; Mo 4.30 0.55 -9.96; Mo 0.44 -4.06 10.15; Mo 0.44 4.13 10.15; Mo 4.30 -2.18 -9.96; Mo -4.70 0.48 10.16; Mo -4.70 -2.25 10.16; Mo 5.59 -0.42 10.16; Mo -5.99 -0.37 -9.97; Mo 0.45 0.55 -12.19; Mo -2.13 -0.37 -12.17; Mo 0.45 -2.18 -12.19; Mo -0.84 0.48 12.36; Mo 1.72 -0.41 12.35; Mo -2.13 2.36 -12.17; Mo -0.84 -2.25 12.36; Mo 3.02 -1.28 -12.19; Mo 0.45 3.28 -12.19; Mo 3.02 1.45 -12.19; Mo 1.72 2.32 12.35; Mo -2.13 -3.09 -12.17; Mo -0.84 3.21 12.36; Mo 1.72 -3.14 12.35; Mo -3.42 -1.35 12.42; Mo -3.42 1.38 12.42; Mo -4.70 -1.28 -12.19; Mo -4.70 1.45 -12.19; Mo 0.45 -4.91 -12.19; Mo 4.30 -1.35 12.42; Mo 4.30 1.38 12.42; Mo -0.84 -4.98 12.36; Mo 5.59 -0.37 -12.17; Mo -6.00 -0.41 12.35; Mo -0.85 -1.29 -14.38; Mo -0.85 1.44 -14.38; Mo 1.73 -0.35 -14.45; Mo 1.73 2.38 -14.45; Mo -3.40 0.56 -14.38; Mo 1.73 -3.08 -14.45; Mo -0.85 4.17 -14.38; Mo 4.31 0.56 -14.38; Mo 4.31 -2.17 -14.38; Mo 4.31 3.29 -14.38; Mo 1.73 5.11 -14.45; Mo 6.87 1.44 -14.38"}, "run_times": ["relaxations with the learned potential PET-MAD, which propose the guest's sites, 3 runs (128 to 156 atoms): 63 to 323 s each on 16 vCPUs (AMD EPYC).", "r²SCAN relaxation, 4 runs (128 to 156 atoms): 151 to 335 s each on 8 vCPUs (AMD EPYC).", "r²SCAN single point, with a search for lower electronic states, in the DFT code, 10 runs (128 to 157 atoms): 35 to 100 s each on one H200.", "PBEsol stresses of the perfect crystal, for its lattice, in the DFT code (1 atoms): 5 s on 16 vCPUs (AMD EPYC).", "PBEsol single point, with a search for lower electronic states, in the DFT code, 6 runs (129 to 157 atoms): 26 to 43 s each on one H200.", "PBEsol single point, with a search for lower electronic states, in the DFT code (128 atoms): 269 s on 16 vCPUs (AMD EPYC).", "RPBE stresses of the perfect crystal, for its lattice, in the DFT code (1 atoms): 4 s on 16 vCPUs (AMD EPYC).", "RPBE single point, with a search for lower electronic states, in the DFT code, 6 runs (129 to 157 atoms): 21 to 48 s each on one H200.", "RPBE single point, with a search for lower electronic states, in the DFT code (128 atoms): 164 s on 16 vCPUs (AMD EPYC).", "r²SCAN relaxation, 10 runs (156 to 157 atoms): 219 to 623 s each on 16 vCPUs (AMD EPYC).", "r²SCAN relaxation, 3 runs (156 to 157 atoms): 11 to 17 s each on one H200."]}